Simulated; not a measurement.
{"formula": "Y9AlSi3S21", "space_group": "R3", "property": "band gap", "method": {"name": "HSE06, without phonons or spin–orbit coupling, but for the values that name the coupling", "program": "dft", "known_error": "In our tests on 150 semiconductors to which it gave 1 to 4 eV, HSE06 missed the measured gap by 0.3 eV on average, and was up to about 1 eV too narrow in ionic ones."}, "notes": ["Whether the gap is direct is left open, since the calculated cell is nearly 3 copies of a smaller one, whose bands it folds together."], "values": {"band_gap_eV": 3.13, "gap_type": null, "least_direct_gap_eV": null, "band_gap_with_spin_orbit_eV": 3.11}, "structure": {"cell": {"a": 16.949, "c": 17.225}, "sites": [["Y", "9b", 0.0259, 0.8309, 0.0024], ["Y", "9b", 0.0294, 0.8426, 0.6667], ["Y", "9b", 0.0327, 0.834, 0.3244], ["Y", "9b", 0.1647, 0.47, 0.4918], ["Y", "9b", 0.1675, 0.4692, 0.1673], ["Y", "9b", 0.1752, 0.4799, 0.8342], ["Al", "3a", 0, 0, 0.3993], ["Al", "3a", 0, 0, 0.8994], ["Si", "9b", 0.0009, 0.3303, 0.0259], ["Si", "9b", 0.0044, 0.6709, 0.526], ["S", "9b", 0.0051, 0.3353, 0.9038], ["S", "9b", 0.0064, 0.6695, 0.4038], ["S", "9b", 0.0117, 0.4553, 0.4081], ["S", "9b", 0.0185, 0.8877, 0.8212], ["S", "9b", 0.0186, 0.8907, 0.4736], ["S", "9b", 0.0204, 0.8798, 0.153], ["S", "9b", 0.022, 0.4554, 0.0745], ["S", "9b", 0.023, 0.4605, 0.7428], ["S", "9b", 0.1194, 0.7709, 0.9097], ["S", "9b", 0.1254, 0.7661, 0.2403], ["S", "9b", 0.1259, 0.7777, 0.5756], ["S", "9b", 0.1265, 0.0153, 0.9742], ["S", "9b", 0.1321, 0.022, 0.3213], ["S", "9b", 0.1412, 0.0204, 0.6519]], "relaxed_in": "r²SCAN", "starting_structure": "a guess, made by putting other elements into another crystal's structure, and relaxing or resizing it with learned potentials"}, "ground_state": {"method": "r²SCAN", "program": "dft", "energy_above_hull_meV_per_atom": 0, "band_gap_eV": 2.55, "magnetic_order": "none"}, "notes_on_the_results": {"notes": ["The gap with spin–orbit coupling is HSE06's, less the 0.02 eV that the coupling takes from the gap in r²SCAN on this structure."]}, "run_times": {"this_property": ["HSE06 single point with band energies (68 atoms, 4 k-points, bands at 3 k-points): 4.2 min on 32 vCPUs (Intel Xeon).", "r²SCAN+SOC single point with band energies (68 atoms, 2×2×2 k-mesh, with a search for the band edges over many further k-points): 14 min on 16 vCPUs (Intel Xeon).", "Together these used 5.9 vCPU-hours.", "Of these, the runs added for a study of the band edges with spin–orbit coupling (methods run: r²SCAN+SOC) used 3.6 vCPU-hours.", "A calculation may also rest on runs that weren't added for it."]}}